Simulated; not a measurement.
{"formula": "Na3Pm2(BO3)3", "space_group": "Amm2", "property": "refractive index and optical absorption", "method": {"name": "r²SCAN by independent particles, moved to HSE06's gap, without excitons, local fields, phonons or spin–orbit coupling", "program": "our DFT code", "known_error": "We have no test with 4f electrons held in the core, and in our tests on 54 other crystals with direct gaps over 1.2 eV, it missed the refractive index measured below the gap by 3% on average."}, "notes": ["The 4f electrons of Pm are held in the core, so every transition from or to them is missing, and the real crystal can absorb light below these onsets.", "The remaining notes are on the crystal's structure and ground state.", "Pm is calculated as trivalent, with its 4f electrons held in the core, so their moment and levels are left out. Its PAW file is pslibrary's, regenerated with an added f projector that was set by agreement with VASP.", "The gap in r²SCAN is usually too narrow, but the 4f levels that are left out, above all Pr's and Tb's, can really lie inside a wide gap, and make the real one narrower still."], "values": {"refractive_index_at_long_wavelengths": 1.71, "electronic_permittivity": 2.94, "refractive_index_at_589_nm": 1.73, "refractive_index_at_589_nm_by_polarisation": {"along a": 1.73, "along b": 1.74, "along c": 1.72}, "birefringence_at_long_wavelengths": 0.017, "birefringence_at_589_nm": 0.018, "abbe_number": 55, "onset_of_direct_absorption_at_1_per_μm_eV": 6.13, "onset_above_band_gap_eV": 0.61, "onset_of_direct_absorption_at_10_per_μm_eV": 7.25, "direct_absorption_at_589_nm_per_μm": 0, "efficiency_of_an_ideal_solar_cell_0.5_μm_thick_by_direct_absorption_percent": 0.0}, "structure": {"cell": {"a": 5.088, "b": 11.164, "c": 7.027}, "sites": [["Na", "2a", 0, 0, 0], ["Na", "2a", 0, 0, 0.4306], ["Na", "2b", 0.5, 0, 0.6807], ["Pm", "4e", 0.5, 0.2112, 0.3116], ["B", "2b", 0.5, 0, 0.089], ["B", "4d", 0, 0.2187, 0.6357], ["O", "2b", 0.5, 0, 0.2867], ["O", "4d", 0, 0.169, 0.2163], ["O", "4e", 0.5, 0.1066, 0.994], ["O", "8f", 0.2356, 0.1613, 0.6024]], "relaxed_in": "r²SCAN", "starting_structure": "a guess, made by putting other elements into another crystal's structure, and relaxing or resizing it with learned potentials"}, "ground_state": {"method": "r²SCAN", "program": "our DFT code", "energy_above_hull_meV_per_atom": 0, "magnetic_order_without_4f_moments": "none"}, "notes_on_the_results": {"notes": ["Every transition is moved up by 1.03 eV, which makes the least direct gap 5.52 eV, as in HSE06. That is also its band gap.", "The transition across r²SCAN's least direct gap, at Γ, is forbidden or nearly so: its Kane energy 2|p|²/m is under 0.01 eV. The first transition at that point whose mean Kane energy is 1 eV or more lies 0.56 eV higher.", "Direct absorption that is under 1 per μm, but can still matter in a thick piece, begins at the least direct gap of 5.52 eV.", "Some polarisation reaches 1 per μm at 6.07 eV, and at 6.67 eV all of them do, a spread of 0.60 eV. By axis, it is first reached at 6.07 eV along a, 6.55 eV along b and 6.67 eV along c.", "Up to 13 eV, the mean ε₂, smoothed by 0.1 eV, has a peak of 4.8 at 10.2 eV.", "The onsets share the error of HSE06's gap. In our tests on crystals other than halides to which it gave 4 to 6 eV, HSE06 missed 14 measured band gaps by 0.4 eV on average, nearly always too narrow, and 28 edges of absorption by as much, either way."]}, "run_times": {"this_property": ["Our DFT code, HSE06 single point with band energies (17 atoms, 36 k-points, bands at 4 k-points): 59 s on 16 vCPUs (Intel Xeon).", "Our DFT code, r²SCAN single point with independent-particle optics (17 atoms, 96 k-points, 48-point k-mesh for the optics, 112 bands, k·p interpolation between the k-points): 62 s on 4 vCPUs (Intel Xeon).", "Our DFT code, r²SCAN single point with independent-particle optics (17 atoms, 96 k-points, 1 k-point for the optics, 38 empty bands): 28 s on 4 vCPUs (Intel Xeon).", "Together these used 22 vCPU-minutes."]}}